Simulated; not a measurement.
{"formula": "Zr5Mn4Au", "space_group": "P4/mmm", "property": "magnetic ground state among collinear orders", "method": {"name": "r²SCAN", "program": "dft", "known_error": "On metals of V to Ni other than oxides and halides in our tests, it told rightly whether a magnet has a net moment or is an antiferromagnet in 82 of 96, made strong magnets' net moments 14% too large on average, and gave moments to 13 of 22 that have no magnetic order. Its competing phases and elements may have used any of our builds. Put on one zero, their energies agreed within 0.13 meV per atom in nine of ten, but about one magnetic run in fifty ended in another state."}, "notes": ["The moments are spins alone, and a site's is that within a sphere whose radius is about 0.4 of its atom's shortest bond.", "A label such as Zr2 counts that element's sites, in the structure's order.", "The values with spin–orbit coupling rest on a further run, with no atom moved and the spins started along c. All the others leave it out.", "Plain r²SCAN's moments in the antiferromagnetic metals that we tested were about right where the measured ones are large, but 1 to 2 μB too high where those are about 2 μB or less. Plain r²SCAN also gives moments, small or large, to many metals that have no magnetic order.", "r²SCAN's large moments on Mn made several metals' volumes over 5% too large in our tests."], "caution": "Some of these results are doubtful; see the notes after them.", "values": {"magnetic_order": "antiferromagnetic", "kind_of_order_is_decided_in_this_method": false, "net_moment_μB_per_formula_unit": 0.0, "site_moments_μB": {"Zr2": [0.68, -0.68], "Zr3": [0.52, -0.52], "Mn1": [3.7, -3.7], "Mn2": [3.7, -3.7]}, "with_spin_orbit": {"sizes_of_spin_moments_μB": {"Zr": {"from": 0.0, "to": 0.67}, "Mn": 3.71}}, "without_it_on_the_same_k_points": {"sizes_of_spin_moments_μB": {"Zr": {"from": 0.0, "to": 0.67}, "Mn": 3.71}}, "list_of_orders": [{"order": "parallel spins on Mn1 and Mn2 with Zr1, Zr2 and Zr3 opposed", "energy_meV_per_magnetic_atom": 0}, {"order": "spins opposed in none of the Mn1–Mn1 pairs at 3.16 Å, none of the Mn1–Mn2 pairs at 3.82 Å, none of the Mn1–Mn1 pairs at 3.83 Å and all of the Mn2–Mn2 pairs at 7.75 Å", "energy_meV_per_magnetic_atom": 2.6}, {"order": "the ground state's order (spins opposed in none of the Mn1–Mn1 pairs at 3.16 Å, none of the Mn1–Mn2 pairs at 3.82 Å, all of the Mn1–Mn1 pairs at 3.83 Å and none of the Mn2–Mn2 pairs at 7.75 Å)", "energy_meV_per_magnetic_atom": 4.4}, {"order": "spins opposed in all of the Mn1–Mn1 pairs at 3.16 Å, all of the Mn1–Mn2 pairs at 3.82 Å, all of the Mn1–Mn1 pairs at 3.83 Å and none of the Mn2–Mn2 pairs at 7.75 Å", "energy_meV_per_magnetic_atom": 313}]}, "structure": {"cell": {"a": 3.12, "c": 19.677}, "sites": [["Zr", "1a", 0, 0, 0], ["Zr", "2g", 0, 0, 0.2002], ["Zr", "2g", 0, 0, 0.3965], ["Mn", "2h", 0.5, 0.5, 0.0983], ["Mn", "2h", 0.5, 0.5, 0.2993], ["Au", "1d", 0.5, 0.5, 0.5]], "relaxed_in": "r²SCAN", "starting_structure": "a guess, made by putting other elements into a known structure and scaling its cell"}, "ground_state": {"method": "r²SCAN", "program": "dft", "energy_above_hull_meV_per_atom": 121}, "notes_on_the_results": {"notes": ["By their coarse meshes of k-points, the list's energies can be several meV off.", "The crystal's relaxation moved far from the starting structure.", "The magnetic order is undecided, since the lowest states are too close to rank with confidence. One of them has a net moment of 10.3 μB per formula unit, and the values are for another. Spins are parallel out to 3.12 Å, and opposed in all of the Mn1–Mn1 pairs at 3.87 Å and in none of the Mn1–Mn2 pairs at 3.95 Å.", "This is the lowest state found from 34 collinear starts. The list's distances and energies, per Mn, are from rougher runs with fewer k-points, on the structure relaxed from parallel spins. With the two compared states relaxed and with the full k-points, this state lies 3.6 meV per Mn below the state whose large Mn spins are parallel. The list leaves out further states, from +5.9 up."]}}